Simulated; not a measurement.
{"series": "Reactions of BCl3 in the gas: abstraction at B–Cl", "what_changes": "the other molecule", "about": "These values are gathered from the members' own records, and the series may have further members that aren't given here. A pair of members is compared in the methods that have both. The methods disagree on it if two put it in opposite orders, each by more than any stated margin, and it's otherwise too close to tell if one is within that margin. Signs are counted likewise. A percentage is null where the mean size is within the margin. Agreement between methods doesn't show that they're right.", "quantities": [{"quantity": "the reaction's enthalpy at 298 K, in kJ/mol", "methods_and_checks": ["Single points in def2-TZVPD in PySCF, on ωB97X-D3(BJ) structures (or in a few cases ωB97X-V's) that the learned potential OrbMol-v2 proposed, with harmonic thermal terms. Each is one reaction of free molecules in the gas, which was listed by rule, and the pair may react faster in another way. Against measurements on small molecules, ωB97M-V missed three of our five marks. Its reaction enthalpies are off by 7 kJ/mol on average (8%) in 27 cases with no transition metal, which passed, and by 20 (24%) in 14 with one, which missed. Its 16 rates of abstraction are off threefold on average, which passed. Its 12 other rates are off twentyfold, and their changes between like cases by 106%, which missed. The worst are its only two of transition metals: Ti(NMe2)4 with NH3 is ten million times too slow, for no known reason, and Fe(CO)4 with H2, which changes spin, 20,000 times too fast. Its 20 activation energies are off by 7 kJ/mol (42%), which missed. In that order CCSD(T), which lacks that Ti case, is off by 6%, 16%, elevenfold, eightfold and 21%. Four more cases have no calculated rate. Nearly all the rates are of silanes and germanes, and none is of Mo, W, Ru, Rh or Ir, nor of an exchange between centres, a silylation, an addition to an oxo or a transfer of O."], "members": [{"member": "BCl3 + CH3 → BCl2 + CH3Cl", "ωB97M-V": 150.0, "PW6B95-D3(BJ)": 139.2, "PBE0-D3(BJ)": 139.5, "r²SCAN-D4": 146.8}, {"member": "BCl3 + GeH3 → BCl2 + GeH3Cl", "ωB97M-V": 96.9, "PW6B95-D3(BJ)": 84.9, "PBE0-D3(BJ)": 85.3, "r²SCAN-D4": 80.8}, {"member": "BCl3 + H → BCl2 + HCl", "ωB97M-V": 73.7, "PW6B95-D3(BJ)": 65.2, "PBE0-D3(BJ)": 67.5, "r²SCAN-D4": 55.7}, {"member": "BCl3 + SiCl3 → BCl2 + SiCl4", "ωB97M-V": 40.8, "PW6B95-D3(BJ)": 43.9, "PBE0-D3(BJ)": 44.0, "r²SCAN-D4": 38.6}, {"member": "BCl3 + SiH3 → BCl2 + SiH3Cl", "ωB97M-V": 43.3, "PW6B95-D3(BJ)": 39.3, "PBE0-D3(BJ)": 43.3, "r²SCAN-D4": 38.4}], "agreement": {"margin": 4.0, "all methods": {"on_each_member's_sign": {"agree": 5, "disagree": 0}, "on_each_pair's_order": {"agree": 9, "disagree": 0, "too_close_to_tell": 1}}, "PW6B95-D3(BJ) against ωB97M-V": {"on_each_member's_sign": {"agree": 5, "disagree": 0}, "on_each_pair's_order": {"agree": 9, "disagree": 0, "too_close_to_tell": 1}, "mean_difference": -6.44, "mean_absolute_difference_as_percent_of_the_mean_size": 9.5, "mean_absolute_difference_in_changes_between_members_as_percent_of_their_mean_size": 13.6}, "PBE0-D3(BJ) against ωB97M-V": {"on_each_member's_sign": {"agree": 5, "disagree": 0}, "on_each_pair's_order": {"agree": 9, "disagree": 0, "too_close_to_tell": 1}, "mean_difference": -5.02, "mean_absolute_difference_as_percent_of_the_mean_size": 7.8, "mean_absolute_difference_in_changes_between_members_as_percent_of_their_mean_size": 14.7}, "r²SCAN-D4 against ωB97M-V": {"on_each_member's_sign": {"agree": 5, "disagree": 0}, "on_each_pair's_order": {"agree": 9, "disagree": 0, "too_close_to_tell": 1}, "mean_difference": -8.88, "mean_absolute_difference_as_percent_of_the_mean_size": 11.0, "mean_absolute_difference_in_changes_between_members_as_percent_of_their_mean_size": 16.4}}}, {"quantity": "the enthalpy of the fastest path's highest saddle over the free reactants at 298 K, in kJ/mol", "methods_and_checks": ["Single points in def2-TZVPD in PySCF, on ωB97X-D3(BJ) structures (or in a few cases ωB97X-V's) that the learned potential OrbMol-v2 proposed, with harmonic thermal terms. Each is one reaction of free molecules in the gas, which was listed by rule, and the pair may react faster in another way. Against measurements on small molecules, ωB97M-V missed three of our five marks. Its reaction enthalpies are off by 7 kJ/mol on average (8%) in 27 cases with no transition metal, which passed, and by 20 (24%) in 14 with one, which missed. Its 16 rates of abstraction are off threefold on average, which passed. Its 12 other rates are off twentyfold, and their changes between like cases by 106%, which missed. The worst are its only two of transition metals: Ti(NMe2)4 with NH3 is ten million times too slow, for no known reason, and Fe(CO)4 with H2, which changes spin, 20,000 times too fast. Its 20 activation energies are off by 7 kJ/mol (42%), which missed. In that order CCSD(T), which lacks that Ti case, is off by 6%, 16%, elevenfold, eightfold and 21%. Four more cases have no calculated rate. Nearly all the rates are of silanes and germanes, and none is of Mo, W, Ru, Rh or Ir, nor of an exchange between centres, a silylation, an addition to an oxo or a transfer of O."], "members": [{"member": "BCl3 + CH3 → BCl2 + CH3Cl", "ωB97M-V": 147.1, "PW6B95-D3(BJ)": 130.8, "PBE0-D3(BJ)": 121.1, "r²SCAN-D4": 125.6}, {"member": "BCl3 + GeH3 → BCl2 + GeH3Cl", "ωB97M-V": 99.2, "PW6B95-D3(BJ)": 82.9, "PBE0-D3(BJ)": 76.4, "r²SCAN-D4": 73.9}, {"member": "BCl3 + SiCl3 → BCl2 + SiCl4", "ωB97M-V": 61.1, "PW6B95-D3(BJ)": 55.4, "PBE0-D3(BJ)": 50.2, "r²SCAN-D4": 49.0}, {"member": "BCl3 + SiH3 → BCl2 + SiH3Cl", "ωB97M-V": 48.2, "PW6B95-D3(BJ)": 36.9, "PBE0-D3(BJ)": 34.6, "r²SCAN-D4": 32.3}], "agreement": {"margin": 4.0, "all methods": {"on_each_member's_sign": {"agree": 4, "disagree": 0}, "on_each_pair's_order": {"agree": 6, "disagree": 0}}, "PW6B95-D3(BJ) against ωB97M-V": {"on_each_member's_sign": {"agree": 4, "disagree": 0}, "on_each_pair's_order": {"agree": 6, "disagree": 0}, "mean_difference": -12.4, "mean_absolute_difference_as_percent_of_the_mean_size": 13.9, "mean_absolute_difference_in_changes_between_members_as_percent_of_their_mean_size": 11.0}, "PBE0-D3(BJ) against ωB97M-V": {"on_each_member's_sign": {"agree": 4, "disagree": 0}, "on_each_pair's_order": {"agree": 6, "disagree": 0}, "mean_difference": -18.3, "mean_absolute_difference_as_percent_of_the_mean_size": 20.6, "mean_absolute_difference_in_changes_between_members_as_percent_of_their_mean_size": 16.3}, "r²SCAN-D4 against ωB97M-V": {"on_each_member's_sign": {"agree": 4, "disagree": 0}, "on_each_pair's_order": {"agree": 6, "disagree": 0}, "mean_difference": -18.7, "mean_absolute_difference_as_percent_of_the_mean_size": 21.0, "mean_absolute_difference_in_changes_between_members_as_percent_of_their_mean_size": 13.5}}}]}